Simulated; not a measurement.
{"material": "Fd-3m TiW(100) [bcc (100)] on P4mm PbTiO₃(100)", "family": "metals on semiconductors and insulators", "design": {"substrate": "PbTiO3", "film": "TiW", "fit": 1}, "method": "One abrupt interface between two stoichiometric slabs in vacuum, at 0 K, with the film strained to the substrate. Indices are on the axes of each space group's standard setting. Each crystal was relaxed beforehand in r²SCAN+rVV10 in VASP. The learned potential PET-MAD ranked its faces and endings, and with D3 chose the arrangement, and but for magnetic metals and some other magnets set the film's thinning and inner displacements and each slab's far face, which DFT holds as they are. r²SCAN+rVV10 in our DFT code (PAW, 480 eV, dipole correction) relaxed up to 6 Å on each side of the interface, and the same atoms of each slab alone, for up to three pairs of endings. The values are those of the pair with the highest work of separation less the cost of its two cuts, which is the potential's less what the bare slabs gain in DFT. Band edges are those of the unstrained bulk crystals in HSE06, plus any spin–orbit shift from r²SCAN in VASP, lined up by the atoms' potentials in each slab's middle, and followed to the interface along any field there.", "check_against_measurements": {"summary": "The barriers were compared with published measurements on 249 pairs, whatever face was measured and with a pair's two barriers related by its measured gap, and were 0.45 eV off for electrons and 0.53 for holes (root mean square), with the largest misses on wide gaps. Their differences between two substrates under one metal beat predicting none, though for electrons only narrowly without the gaps of over 5 eV, but those between two metals on one substrate didn't: they were 0.44 eV off against 0.38, though 70% of those measured at 0.2 eV or more had the right sign. The works were compared with those of 62 pairs, mostly from liquid drops on ceramics or glass and then raised by 28% (the median by which the solid metals' calculated surface energies exceed their liquids' measured surface tensions), and were 0.76 J/m² too high on average, most of all on nitrides, SiC and diamond, and their differences were worse than predicting none (1.04 against 0.54 J/m²). The dipole is unchecked. Where two metals' barriers were calculated to differ by 0.65 eV or more, the measured difference was typically a third of that, so a ranking of metals is the calculation's, and may not hold in real contacts. The 25 electron barriers that were calculated at 0.6 eV or less, with 1.5 eV or more for holes, were 0.5 eV too low on average. About a fifth of the library was added after this comparison: most of its magnets, ordered alloys and semimetals, every crystal of over 24 atoms, and those with Pr, Nd or a noble gas. Eleven electron barriers with those metals, seven of them Cr's, were then 0.77 eV off, or 0.43 without Cr on BN, which was 2.2 eV too low. Three more were stopped unfinished.", "properties": {"electron barrier": {"bar": "missed, with an error in a change of substrate of 0.63 eV, against a bar of 0.40 and 1.31 for predicting no change", "least_change_taken_as_resolved": "0.65 eV"}, "hole barrier": {"bar": "missed, with an error in a change of substrate of 0.80 eV, against a bar of 0.40 and 1.71 for predicting no change", "least_change_taken_as_resolved": "0.8 eV"}}, "failed": {"a barrier's change between two metals on one substrate": "an error of 0.44 eV, against a bar of 0.40 and 0.38 for predicting no change", "work of separation": "an error in a change of 1.04 J/m², against a bar of 0.45 and 0.54 for predicting no change"}}, "known_limit": "Against measurements of liquid metals on crystals with a gap, this method's works of separation did worse than predicting no change. They are those of ideal, clean faces, and can be many times the measured ones, above all on diamond, SiC and nitrides.", "warnings": ["TiW is a small ordered cell, which stands for a crystal whose mixed atoms are usually disordered.", "Nothing tests how far the two crystals would react in time, or whether this interface could be grown. Other faces, endings or oxygen contents can give very different values."], "caution": "Some of these results are doubtful; see the notes after them.", "substrate": {"formula": "PbTiO3", "space_group": "P4mm", "lattice_lengths_A": [3.895, 3.895, 4.133], "face": "(100)", "cells_in_the_ending": 1, "outer_planes_before_relaxing": "TiO₂, PbO at 1.9 Å", "on_the_relaxed_bare_face": "each element's outermost atom lies at a depth of 0.0 Å for O, 0.2 Å for Ti and 1.8 Å for Pb", "hse06_gap_eV": 2.86, "r2scan_rvv10_gap_without_spin_orbit_coupling_eV": 2.0, "spin_orbit_coupling_included": true, "bare_ionisation_energy_eV": 6.14, "bare_electron_affinity_eV": 3.28}, "film": {"formula": "TiW", "space_group": "Fd-3m", "lattice_lengths_A": [6.341, 6.341, 6.341], "face": "(100)", "cells_in_the_ending": 1, "outer_planes_before_relaxing": "TiW, TiW at 1.6 Å", "on_the_relaxed_bare_face": "each element's outermost atom lies at a depth of 0.0 Å for Ti and 0.2 Å for W", "note": "The lattice lengths are the unstrained crystal's, and the bare levels the strained film's.", "bare_work_function_eV": 3.84}, "fit": "4 cells of TiW(100) on 5 of PbTiO₃(100), with [01-1] along [02-1], in 80.5 Å² and 189 atoms; the film is strained by +3.0% and −2.9% in the plane and +0.1% along its normal", "values": {"electron_barrier_eV": 0.26, "hole_barrier_eV": 2.6, "work_of_separation_J_per_m2": 2.87, "shortest_distance_across_A": 2.0, "interface_dipole_eV": 0.3}, "standard_errors": {"electron_barrier_eV": 0.2, "hole_barrier_eV": 0.2, "interface_dipole_eV": 0.2}, "definitions": {"electron_barrier_eV": "The substrate's conduction edge less the Fermi level.", "hole_barrier_eV": "The Fermi level less the substrate's valence edge.", "work_of_separation_J_per_m2": "The energy to part the interface into two relaxed slabs, with the film still strained.", "shortest_distance_across_A": "The shortest distance between an atom of the substrate and one of the film.", "interface_dipole_eV": "How far joining raises the film's levels against the substrate's, from where a common vacuum level puts them.", "standard_errors": "Rough allowances for tied endings, a field in a slab, charge in r²SCAN's bands or a semimetal's gap on the k-mesh. They aren't statistical, and leave out the method's own error."}, "search": ["the learned potential PET-MAD, with D3's dispersion, relaxed 32 placings of 2 pairs of endings, and has a work of separation of 3.03 J/m² for this one", "PbTiO₃ ends, before relaxing and in one cell of its face, in TiO₂, PbO at 1.9 Å", "TiW ends, before relaxing and in one cell of its face, in TiW, TiW at 1.6 Å", "TiW's indices are on its ordered cell's axes, and its (100) is the (100) face of its parent bcc"], "other_endings": ["in the same DFT with PbTiO₃ ending in PbO, TiO₂ at 1.9 Å, which ranks 0.99 J/m² behind: electron barrier 0.50 eV, hole barrier 2.36 eV, dipole +1.06 eV and work of separation 1.89 J/m², with a bare ionisation energy of 5.13 eV for PbTiO₃ and Ti–O nearest across (its joined cell's furthest atom, of O, moved 0.99 Å; less sure, for charge in r²SCAN's own bands and the start of a reaction or of mixing)"], "bonding": "shortest distance across 2.00 Å (Ti–O, the film's atom first); contacts within 1.17 times their covalent radii and 0.7 Å of both atoms' shortest: Ti–O 11.2 per nm² at 2.00–2.23 Å, W–O 8.7 per nm² at 2.08–2.31 Å, Ti–Ti 5.0 per nm² at 2.58–3.34 Å, W–Ti 2.5 per nm² at 2.67–2.75 Å", "structure": {"cell_A": [[-7.791, 4.133, 0.0], [-3.895, -8.266, 0.0], [0.0, 0.0, 44.8]], "symbols": "Pb O Ti O O Pb O Ti O O Pb O Ti O O Pb O Ti O O Pb O Ti O O Pb O Ti O O Pb O Ti O O Pb O Ti O O Pb O Ti O O Pb O Ti O O Pb O Ti O O Pb O Ti O O Pb O Ti O O Pb O Ti O O Pb O Ti O O Pb O Ti O O Pb O Ti O O Pb O Ti O O Pb O Ti O O Pb O Ti O O Pb O Ti O O Pb O Ti O O Pb O Ti O O Pb O Ti O O Pb O Ti O O Ti W Ti W Ti W Ti W Ti W Ti W Ti W Ti W Ti W Ti W Ti W Ti W Ti W Ti W Ti W Ti W Ti W Ti W Ti W Ti W Ti W Ti W Ti W Ti W Ti W Ti W Ti W Ti W Ti W Ti W Ti W Ti W", "substrate_atoms": 125, "positions_from_the_learned_potential_A": [[-7.78, -4.31, 7.12], [-5.85, -1.55, 7.11], [-5.84, -1.92, 8.95], [-5.85, -3.69, 8.97], [-7.79, -1.55, 8.99], [-7.78, -4.15, 10.98], [-5.85, -1.57, 10.96], [-5.84, -1.9, 12.89], [-5.84, -3.69, 12.89], [-7.79, -1.59, 12.89], [-7.79, -4.12, 14.84], [-5.84, -1.59, 14.84], [-5.84, -1.9, 16.79], [-5.84, -3.69, 16.79], [-7.79, -1.59, 16.79], [-7.79, -4.12, 18.73], [-5.84, -1.59, 18.73], [-5.88, -1.85, 20.68], [-5.85, -3.65, 20.72], [-7.82, -1.57, 20.66], [-7.58, -4.07, 22.48], [-6.01, -1.5, 22.62], [-6.04, -1.66, 24.73], [-5.78, -3.61, 24.88], [-8.03, -1.4, 24.65], [-7.78, -0.17, 7.12], [-5.85, 2.58, 7.11], [-5.84, 2.21, 8.95], [-5.85, 0.44, 8.97], [-7.79, 2.58, 8.99], [-7.78, -0.01, 10.98], [-5.85, 2.56, 10.96], [-5.84, 2.23, 12.89], [-5.84, 0.44, 12.89], [-7.79, 2.54, 12.89], [-7.79, 0.02, 14.84], [-5.84, 2.54, 14.84], [-5.84, 2.23, 16.79], [-5.84, 0.44, 16.79], [-7.79, 2.54, 16.79], [-7.79, 0.02, 18.73], [-5.84, 2.54, 18.73], [-5.85, 2.25, 20.67], [-5.81, 0.44, 20.66], [-7.78, 2.54, 20.68], [-7.87, 0.06, 22.64], [-5.87, 2.38, 22.63], [-5.37, 2.22, 24.58], [-5.82, 0.35, 24.7], [-8.1, 2.68, 25.13], [-3.89, -4.31, 7.12], [-1.95, -1.55, 7.11], [-1.94, -1.92, 8.95], [-1.95, -3.69, 8.97], [-3.9, -1.55, 8.99], [-3.89, -4.15, 10.98], [-1.95, -1.57, 10.96], [-1.95, -1.9, 12.89], [-1.95, -3.69, 12.89], [-3.9, -1.59, 12.89], [-3.9, -4.12, 14.84], [-1.95, -1.59, 14.84], [-1.95, -1.9, 16.79], [-1.95, -3.69, 16.79], [-3.9, -1.59, 16.79], [-3.9, -4.12, 18.73], [-1.95, -1.59, 18.73], [-1.95, -1.87, 20.66], [-1.97, -3.66, 20.71], [-3.9, -1.57, 20.76], [-3.79, -4.09, 22.51], [-1.85, -1.6, 22.65], [-2.23, -1.37, 24.47], [-2.2, -3.18, 25.35], [-4.08, -1.67, 24.52], [-3.89, -0.17, 7.12], [-5.85, -5.68, 7.11], [-5.84, -6.05, 8.95], [-1.95, 0.44, 8.97], [-7.79, -5.69, 8.99], [-3.89, -0.01, 10.98], [-5.85, -5.71, 10.96], [-5.84, -6.04, 12.89], [-1.95, 0.44, 12.89], [-7.79, -5.72, 12.89], [-3.9, 0.02, 14.84], [-5.84, -5.72, 14.84], [-5.84, -6.04, 16.79], [-1.95, 0.44, 16.79], [-7.79, -5.72, 16.79], [-3.9, 0.02, 18.73], [-5.84, -5.72, 18.73], [-5.8, -6.04, 20.7], [-1.93, 0.44, 20.73], [-7.77, -5.72, 20.75], [-4.1, 0.11, 22.44], [-5.73, -5.6, 22.62], [-5.59, -5.62, 24.73], [-2.16, 0.6, 24.69], [-7.55, -5.39, 24.69], [-7.78, 3.96, 7.12], [-9.74, -1.55, 7.11], [-9.73, -1.92, 8.95], [-9.74, -3.69, 8.97], [-3.9, -5.69, 8.99], [-7.78, 4.12, 10.98], [-9.74, -1.57, 10.96], [-9.74, -1.9, 12.89], [-9.74, -3.69, 12.89], [-3.9, -5.72, 12.89], [-3.9, -8.25, 14.84], [-9.74, -1.59, 14.84], [-9.74, -1.9, 16.79], [-9.74, -3.69, 16.79], [-3.9, -5.72, 16.79], [-3.9, -8.25, 18.73], [-9.74, -1.59, 18.73], [-9.73, -1.93, 20.67], [-9.75, -3.73, 20.72], [-3.88, -5.7, 20.67], [-7.71, 4.09, 22.58], [-9.77, -1.63, 22.62], [-9.73, -2.31, 24.55], [-9.86, -4.13, 24.56], [-3.69, -5.76, 24.68], [-9.29, -3.0, 37.69], [-0.52, 0.09, 37.45], [-3.44, -6.11, 36.11], [-6.36, 3.19, 36.09], [-0.52, 0.09, 34.52], [-9.28, -3.01, 34.48], [-6.36, 3.19, 32.91], [-3.44, -6.11, 32.91], [-9.26, -3.01, 31.33], [-0.52, 0.1, 31.35], [-3.44, -6.1, 29.76], [-6.33, 3.23, 29.76], [-0.5, 0.14, 28.31], [-9.24, -2.95, 28.06], [-6.77, 3.43, 26.37], [-3.48, -6.05, 26.78], [-5.39, -5.07, 37.69], [-4.41, 2.15, 37.45], [-7.34, -4.04, 36.11], [-2.47, 1.13, 36.09], [-4.42, 2.16, 34.52], [-5.39, -5.07, 34.48], [-2.47, 1.13, 32.91], [-7.34, -4.04, 32.91], [-5.41, -5.07, 31.33], [-4.41, 2.18, 31.33], [-7.34, -4.03, 29.61], [-2.5, 1.14, 29.75], [-4.52, 2.21, 28.04], [-5.48, -5.07, 28.07], [-2.46, 0.86, 26.58], [-7.29, -4.1, 26.48], [-7.34, 1.13, 37.69], [-2.46, -4.04, 37.45], [-1.5, -1.98, 36.11], [-8.31, -0.94, 36.09], [-2.47, -4.04, 34.52], [-7.34, 1.13, 34.48], [-8.31, -0.94, 32.91], [-1.49, -1.97, 32.91], [-7.33, 1.12, 31.35], [-2.48, -4.05, 31.35], [-1.49, -1.99, 29.8], [-8.3, -0.97, 29.75], [-2.53, -4.08, 28.3], [-7.3, 1.11, 28.27], [-8.43, -0.74, 26.48], [-1.37, -2.04, 26.86], [-3.45, -0.93, 37.69], [-6.36, -1.98, 37.45], [-5.39, 0.09, 36.11], [-4.41, -3.01, 36.09], [-6.36, -1.97, 34.52], [-3.44, -0.94, 34.48], [-4.42, -3.01, 32.91], [-5.39, 0.09, 32.91], [-3.45, -0.94, 31.34], [-6.36, -1.99, 31.32], [-5.37, 0.09, 29.76], [-4.45, -3.02, 29.74], [-6.32, -1.96, 28.01], [-3.43, -1.0, 28.2], [-4.13, -2.98, 26.18], [-5.4, 0.14, 26.74]], "relaxed_positions_A": [[-7.78, -4.31, 7.12], [-5.85, -1.55, 7.11], [-5.84, -1.92, 8.95], [-5.85, -3.69, 8.97], [-7.79, -1.55, 8.99], [-7.78, -4.15, 10.98], [-5.85, -1.57, 10.96], [-5.84, -1.9, 12.89], [-5.84, -3.69, 12.89], [-7.79, -1.59, 12.89], [-7.79, -4.12, 14.84], [-5.84, -1.59, 14.84], [-5.84, -1.9, 16.79], [-5.84, -3.69, 16.79], [-7.79, -1.59, 16.79], [-7.79, -4.12, 18.73], [-5.84, -1.59, 18.73], [-5.87, -1.86, 20.69], [-5.87, -3.66, 20.73], [-7.82, -1.56, 20.68], [-7.63, -4.1, 22.48], [-5.95, -1.52, 22.63], [-6.02, -1.66, 24.73], [-5.85, -3.59, 24.86], [-8.01, -1.43, 24.71], [-7.78, -0.17, 7.12], [-5.85, 2.58, 7.11], [-5.84, 2.21, 8.95], [-5.85, 0.44, 8.97], [-7.79, 2.58, 8.99], [-7.78, -0.01, 10.98], [-5.85, 2.56, 10.96], [-5.84, 2.23, 12.89], [-5.84, 0.44, 12.89], [-7.79, 2.54, 12.89], [-7.79, 0.02, 14.84], [-5.84, 2.54, 14.84], [-5.84, 2.23, 16.79], [-5.84, 0.44, 16.79], [-7.79, 2.54, 16.79], [-7.79, 0.02, 18.73], [-5.84, 2.54, 18.73], [-5.86, 2.24, 20.69], [-5.81, 0.42, 20.65], [-7.78, 2.54, 20.68], [-7.86, 0.02, 22.62], [-5.82, 2.33, 22.63], [-5.39, 2.23, 24.64], [-5.66, 0.31, 24.69], [-8.26, 2.48, 25.13], [-3.89, -4.31, 7.12], [-1.95, -1.55, 7.11], [-1.94, -1.92, 8.95], [-1.95, -3.69, 8.97], [-3.9, -1.55, 8.99], [-3.89, -4.15, 10.98], [-1.95, -1.57, 10.96], [-1.95, -1.9, 12.89], [-1.95, -3.69, 12.89], [-3.9, -1.59, 12.89], [-3.9, -4.12, 14.84], [-1.95, -1.59, 14.84], [-1.95, -1.9, 16.79], [-1.95, -3.69, 16.79], [-3.9, -1.59, 16.79], [-3.9, -4.12, 18.73], [-1.95, -1.59, 18.73], [-1.96, -1.88, 20.7], [-1.97, -3.68, 20.72], [-3.9, -1.59, 20.73], [-3.83, -4.07, 22.56], [-1.88, -1.6, 22.65], [-2.25, -1.18, 24.52], [-2.42, -3.94, 26.24], [-3.95, -1.94, 24.57], [-3.89, -0.17, 7.12], [-5.85, -5.68, 7.11], [-5.84, -6.05, 8.95], [-1.95, 0.44, 8.97], [-7.79, -5.69, 8.99], [-3.89, -0.01, 10.98], [-5.85, -5.71, 10.96], [-5.84, -6.04, 12.89], [-1.95, 0.44, 12.89], [-7.79, -5.72, 12.89], [-3.9, 0.02, 14.84], [-5.84, -5.72, 14.84], [-5.84, -6.04, 16.79], [-1.95, 0.44, 16.79], [-7.79, -5.72, 16.79], [-3.9, 0.02, 18.73], [-5.84, -5.72, 18.73], [-5.81, -6.03, 20.71], [-1.93, 0.45, 20.74], [-7.78, -5.71, 20.72], [-4.12, 0.14, 22.45], [-5.79, -5.59, 22.63], [-5.6, -5.56, 24.75], [-2.22, 0.66, 24.65], [-7.58, -5.38, 24.87], [-7.78, 3.96, 7.12], [-9.74, -1.55, 7.11], [-9.73, -1.92, 8.95], [-9.74, -3.69, 8.97], [-3.9, -5.69, 8.99], [-7.78, 4.12, 10.98], [-9.74, -1.57, 10.96], [-9.74, -1.9, 12.89], [-9.74, -3.69, 12.89], [-3.9, -5.72, 12.89], [-3.9, -8.25, 14.84], [-9.74, -1.59, 14.84], [-9.74, -1.9, 16.79], [-9.74, -3.69, 16.79], [-3.9, -5.72, 16.79], [-3.9, -8.25, 18.73], [-9.74, -1.59, 18.73], [-9.74, -1.91, 20.7], [-9.75, -3.71, 20.74], [-3.89, -5.7, 20.69], [-7.74, 4.1, 22.55], [-9.73, -1.63, 22.64], [-9.72, -2.37, 24.56], [-9.99, -4.19, 24.53], [-3.7, -5.83, 24.61], [-9.36, -2.93, 37.71], [-0.59, 0.16, 37.47], [-3.52, -6.04, 36.13], [-6.44, 3.27, 36.11], [-0.6, 0.17, 34.54], [-9.36, -2.93, 34.5], [-6.44, 3.27, 32.93], [-3.52, -6.03, 32.93], [-9.34, -2.93, 31.34], [-0.59, 0.19, 31.37], [-3.54, -6.02, 29.77], [-6.41, 3.3, 29.79], [-0.57, 0.22, 28.27], [-9.32, -2.91, 28.08], [-6.89, 3.43, 26.37], [-3.53, -5.91, 26.72], [-5.47, -4.99, 37.71], [-4.49, 2.23, 37.47], [-7.41, -3.97, 36.13], [-2.54, 1.2, 36.11], [-4.49, 2.23, 34.54], [-5.47, -5.0, 34.5], [-2.54, 1.2, 32.93], [-7.41, -3.97, 32.93], [-5.49, -4.99, 31.34], [-4.49, 2.26, 31.35], [-7.4, -3.94, 29.65], [-2.57, 1.24, 29.77], [-4.59, 2.32, 28.05], [-5.53, -4.99, 28.1], [-2.55, 1.01, 26.59], [-7.34, -4.01, 26.55], [-7.42, 1.21, 37.71], [-2.54, -3.97, 37.47], [-1.57, -1.9, 36.13], [-8.39, -0.87, 36.11], [-2.55, -3.97, 34.54], [-7.41, 1.2, 34.5], [-8.39, -0.87, 32.93], [-1.57, -1.9, 32.93], [-7.38, 1.18, 31.39], [-2.55, -3.98, 31.38], [-1.55, -1.89, 29.85], [-8.37, -0.92, 29.79], [-2.57, -3.99, 28.37], [-7.35, 1.16, 28.31], [-8.44, -0.79, 26.56], [-1.49, -2.0, 26.95], [-3.52, -0.86, 37.71], [-6.44, -1.91, 37.47], [-5.47, 0.16, 36.13], [-4.49, -2.93, 36.11], [-6.44, -1.9, 34.54], [-3.52, -0.87, 34.5], [-4.49, -2.93, 32.93], [-5.46, 0.17, 32.93], [-3.52, -0.85, 31.38], [-6.43, -1.91, 31.35], [-5.43, 0.16, 29.75], [-4.52, -2.92, 29.78], [-6.38, -1.89, 28.05], [-3.5, -0.87, 28.22], [-4.29, -2.97, 26.33], [-5.51, 0.21, 26.76]], "largest_force_eV_per_A": 0.066}, "notes_on_the_results": {"warnings": ["The Fermi level has reached r²SCAN's own conduction band, whose carriers hold it back, so the barriers are less sure. The edges are read just behind the relaxed atoms.", "The joined cell has rearranged, moving an atom of O in PbTiO₃ by 1.7 Å, and another search could end elsewhere.", "The crystals have begun to react or mix, and the values include that. These atoms have lost at least half of their shortest bonds to their own crystal, and are bonded to the other: 2 O of PbTiO₃ (from Ti to Ti)."]}, "run_times": ["structure search with the learned potential PET-MAD and D3 (189 atoms): 369 s on 16 vCPUs (AMD EPYC).", "r²SCAN+rVV10 potentials and edges of a bulk crystal in our DFT code (5 atoms): 4 s on 16 vCPUs (AMD EPYC).", "HSE06 band edges of a bulk crystal in our DFT code (5 atoms): 10 s on 16 vCPUs (AMD EPYC).", "r²SCAN+rVV10 relaxation of a slab in our DFT code, 5 runs (64 to 189 atoms): 90 to 1,151 s each on 16 vCPUs (Intel Xeon).", "r²SCAN+rVV10 single point of a slab in our DFT code, 2 runs (189 atoms): 194 to 353 s each on 60 vCPUs (Intel Xeon).", "r²SCAN+rVV10 single point of a slab in our DFT code, 3 runs (64 to 125 atoms): 83 to 366 s each on 16 vCPUs (AMD EPYC, Intel Xeon)."]}